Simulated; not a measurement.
{"series": "Covers on the 0.67 nm (110) film of W (bcc)", "what_changes": "the element on its upper face, at 7.0 atoms per nm²", "about": "These values are gathered from the members' own records, and the series may have further members that aren't given here. A pair of members is compared in the methods that have both. The methods disagree on it if two put it in opposite orders, each by more than any stated margin, and it's otherwise too close to tell if one is within that margin. Signs are counted likewise. A percentage is null where the mean size is within the margin. Agreement between methods doesn't show that they're right.", "quantities": [{"quantity": "the change in the ballistic conductance along [1-1-1], in % of the bare film's", "methods_and_checks": ["Plane-wave DFT in VASP, for perfect, free-standing cuts through the crystal, relaxed in r²SCAN, and scaled to each other method's lattice. The cover has one atom in every 2 repeats of the bare film, or 7.0 per nm². It's perfectly ordered, so it changes the bands but scatters nothing. Its atoms lie 3.2 Å apart, in rows that are 4.5 Å apart and run at 55° to [1-1-1] and 0° to [001]. PBEsol+SOC has spin–orbit coupling. Sizes are nominal. The ballistic conductance counts the open channels at 300 K, and isn't a resistivity. It hasn't been checked against measurements."], "members": [{"member": "Cl", "note": "Cl atoms this close in their rows probably repel one another, so they bind more weakly than in a sparser cover, and their overlap may be much of the change in conductance.", "r²SCAN": -23.0, "PBEsol": -28.0, "RPBE": -25.0, "PBEsol+SOC": -31.0}, {"member": "F", "r²SCAN": -30.0, "PBEsol": -32.0, "RPBE": -33.0, "PBEsol+SOC": -31.0}, {"member": "H", "r²SCAN": -15.0, "PBEsol": -19.0, "RPBE": -17.0, "PBEsol+SOC": -22.0}, {"member": "N", "r²SCAN": -32.0, "PBEsol": -36.0, "RPBE": -34.0, "PBEsol+SOC": -36.0}, {"member": "O", "r²SCAN": -38.0, "PBEsol": -36.0, "RPBE": -36.0, "PBEsol+SOC": -36.0}], "agreement": {"margin": 3.0, "all methods": {"on_each_member's_sign": {"agree": 5, "disagree": 0}, "on_each_pair's_order": {"agree": 6, "disagree": 0, "too_close_to_tell": 4}}, "PBEsol against r²SCAN": {"on_each_member's_sign": {"agree": 5, "disagree": 0}, "on_each_pair's_order": {"agree": 8, "disagree": 0, "too_close_to_tell": 2}, "mean_difference": -2.6, "mean_absolute_difference_as_percent_of_the_mean_size": 12.3, "mean_absolute_difference_in_changes_between_members_as_percent_of_their_mean_size": 29.1}, "RPBE against r²SCAN": {"on_each_member's_sign": {"agree": 5, "disagree": 0}, "on_each_pair's_order": {"agree": 7, "disagree": 0, "too_close_to_tell": 3}, "mean_difference": -1.4, "mean_absolute_difference_as_percent_of_the_mean_size": 8.0, "mean_absolute_difference_in_changes_between_members_as_percent_of_their_mean_size": 18.2}, "PBEsol+SOC against r²SCAN": {"on_each_member's_sign": {"agree": 5, "disagree": 0}, "on_each_pair's_order": {"agree": 7, "disagree": 0, "too_close_to_tell": 3}, "mean_difference": -3.6, "mean_absolute_difference_as_percent_of_the_mean_size": 15.9, "mean_absolute_difference_in_changes_between_members_as_percent_of_their_mean_size": 47.3}}}, {"quantity": "the change in the ballistic conductance along [001], in % of the bare film's", "methods_and_checks": ["Plane-wave DFT in VASP, for perfect, free-standing cuts through the crystal, relaxed in r²SCAN, and scaled to each other method's lattice. The cover has one atom in every 2 repeats of the bare film, or 7.0 per nm². It's perfectly ordered, so it changes the bands but scatters nothing. Its atoms lie 3.2 Å apart, in rows that are 4.5 Å apart and run at 55° to [1-1-1] and 0° to [001]. PBEsol+SOC has spin–orbit coupling. Sizes are nominal. The ballistic conductance counts the open channels at 300 K, and isn't a resistivity. It hasn't been checked against measurements."], "members": [{"member": "Cl", "note": "Cl atoms this close in their rows probably repel one another, so they bind more weakly than in a sparser cover, and their overlap may be much of the change in conductance.", "r²SCAN": -23.0, "PBEsol": -31.0, "RPBE": -27.0, "PBEsol+SOC": -36.0}, {"member": "F", "r²SCAN": -21.0, "PBEsol": -28.0, "RPBE": -25.0, "PBEsol+SOC": -25.0}, {"member": "H", "r²SCAN": -14.0, "PBEsol": -20.0, "RPBE": -18.0, "PBEsol+SOC": -27.0}, {"member": "N", "r²SCAN": -25.0, "PBEsol": -32.0, "RPBE": -28.0, "PBEsol+SOC": -31.0}, {"member": "O", "r²SCAN": -37.0, "PBEsol": -36.0, "RPBE": -35.0, "PBEsol+SOC": -38.0}], "agreement": {"margin": 3.0, "all methods": {"on_each_member's_sign": {"agree": 5, "disagree": 0}, "on_each_pair's_order": {"agree": 5, "disagree": 0, "too_close_to_tell": 5}}, "PBEsol against r²SCAN": {"on_each_member's_sign": {"agree": 5, "disagree": 0}, "on_each_pair's_order": {"agree": 8, "disagree": 0, "too_close_to_tell": 2}, "mean_difference": -5.4, "mean_absolute_difference_as_percent_of_the_mean_size": 24.2, "mean_absolute_difference_in_changes_between_members_as_percent_of_their_mean_size": 38.0}, "RPBE against r²SCAN": {"on_each_member's_sign": {"agree": 5, "disagree": 0}, "on_each_pair's_order": {"agree": 7, "disagree": 0, "too_close_to_tell": 3}, "mean_difference": -2.6, "mean_absolute_difference_as_percent_of_the_mean_size": 14.2, "mean_absolute_difference_in_changes_between_members_as_percent_of_their_mean_size": 26.0}, "PBEsol+SOC against r²SCAN": {"on_each_member's_sign": {"agree": 5, "disagree": 0}, "on_each_pair's_order": {"agree": 6, "disagree": 0, "too_close_to_tell": 4}, "mean_difference": -7.4, "mean_absolute_difference_as_percent_of_the_mean_size": 30.8, "mean_absolute_difference_in_changes_between_members_as_percent_of_their_mean_size": 66.0}}}]}